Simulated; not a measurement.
{"series": "The (100) films of Pt (fcc)", "what_changes": "the thickness", "about": "These values are gathered from the members' own records, and the series may have further members that aren't given here. A pair of members is compared in the methods that have both. The methods disagree on it if two put it in opposite orders, each by more than any stated margin, and it's otherwise too close to tell if one is within that margin. Signs are counted likewise. A percentage is null where the mean size is within the margin. Agreement between methods doesn't show that they're right.", "quantities": [{"quantity": "the ballistic conductance per area along [011], in 1/(fΩ m²)", "methods_and_checks": ["Plane-wave DFT in VASP, for perfect, free-standing cuts through the crystal, relaxed in PBEsol in their shortest repeat, and scaled to each other method's lattice. PBEsol+SOC has spin–orbit coupling. Sizes are nominal. The ballistic conductance counts the open channels at 300 K, and isn't a resistivity. It hasn't been checked against measurements."], "members": [{"member": "0.39 nm, of Pt2", "PBEsol": 1.66, "r²SCAN": 1.66, "RPBE": 1.58, "PBEsol+SOC": 1.32}, {"member": "0.78 nm, of Pt4", "PBEsol": 1.59, "r²SCAN": 1.48, "RPBE": 1.49, "PBEsol+SOC": 1.17}, {"member": "1.18 nm, of Pt6", "PBEsol": 1.57, "r²SCAN": 1.49, "RPBE": 1.48, "PBEsol+SOC": 1.28}, {"member": "1.76 nm, of Pt9", "PBEsol": 1.63, "r²SCAN": 1.56, "RPBE": 1.55, "PBEsol+SOC": 1.31}, {"member": "2.94 nm, of Pt15", "PBEsol": 1.66, "r²SCAN": 1.59, "RPBE": 1.58, "PBEsol+SOC": 1.34}], "agreement": {"margin": 0.06, "all methods": {"on_each_member's_sign": {"agree": 5, "disagree": 0}, "on_each_pair's_order": {"agree": 2, "disagree": 0, "too_close_to_tell": 8}}, "r²SCAN against PBEsol": {"on_each_member's_sign": {"agree": 5, "disagree": 0}, "on_each_pair's_order": {"agree": 4, "disagree": 0, "too_close_to_tell": 6}, "mean_difference": -0.066, "mean_absolute_difference_as_percent_of_the_mean_size": 4.1, "mean_absolute_difference_in_changes_between_members_as_percent_of_their_mean_size": null}, "RPBE against PBEsol": {"on_each_member's_sign": {"agree": 5, "disagree": 0}, "on_each_pair's_order": {"agree": 4, "disagree": 0, "too_close_to_tell": 6}, "mean_difference": -0.086, "mean_absolute_difference_as_percent_of_the_mean_size": 5.3, "mean_absolute_difference_in_changes_between_members_as_percent_of_their_mean_size": null}, "PBEsol+SOC against PBEsol": {"on_each_member's_sign": {"agree": 5, "disagree": 0}, "on_each_pair's_order": {"agree": 2, "disagree": 0, "too_close_to_tell": 8}, "mean_difference": -0.338, "mean_absolute_difference_as_percent_of_the_mean_size": 20.8, "mean_absolute_difference_in_changes_between_members_as_percent_of_their_mean_size": null}}}, {"quantity": "the ballistic conductance per area along [001], in 1/(fΩ m²)", "methods_and_checks": ["Plane-wave DFT in VASP, for perfect, free-standing cuts through the crystal, relaxed in PBEsol in their shortest repeat, and scaled to each other method's lattice. PBEsol+SOC has spin–orbit coupling. Sizes are nominal. The ballistic conductance counts the open channels at 300 K, and isn't a resistivity. It hasn't been checked against measurements."], "members": [{"member": "0.39 nm, of Pt2", "PBEsol": 1.69, "r²SCAN": 1.67, "RPBE": 1.6, "PBEsol+SOC": 1.35}, {"member": "0.78 nm, of Pt4", "PBEsol": 1.53, "r²SCAN": 1.42, "RPBE": 1.43, "PBEsol+SOC": 1.11}, {"member": "1.18 nm, of Pt6", "PBEsol": 1.56, "r²SCAN": 1.47, "RPBE": 1.46, "PBEsol+SOC": 1.23}, {"member": "1.76 nm, of Pt9", "PBEsol": 1.65, "r²SCAN": 1.57, "RPBE": 1.56, "PBEsol+SOC": 1.29}, {"member": "2.94 nm, of Pt15", "PBEsol": 1.68, "r²SCAN": 1.61, "RPBE": 1.6, "PBEsol+SOC": 1.33}], "agreement": {"margin": 0.07, "all methods": {"on_each_member's_sign": {"agree": 5, "disagree": 0}, "on_each_pair's_order": {"agree": 5, "disagree": 0, "too_close_to_tell": 5}}, "r²SCAN against PBEsol": {"on_each_member's_sign": {"agree": 5, "disagree": 0}, "on_each_pair's_order": {"agree": 6, "disagree": 0, "too_close_to_tell": 4}, "mean_difference": -0.074, "mean_absolute_difference_as_percent_of_the_mean_size": 4.6, "mean_absolute_difference_in_changes_between_members_as_percent_of_their_mean_size": 45.5}, "RPBE against PBEsol": {"on_each_member's_sign": {"agree": 5, "disagree": 0}, "on_each_pair's_order": {"agree": 6, "disagree": 0, "too_close_to_tell": 4}, "mean_difference": -0.092, "mean_absolute_difference_as_percent_of_the_mean_size": 5.7, "mean_absolute_difference_in_changes_between_members_as_percent_of_their_mean_size": 11.4}, "PBEsol+SOC against PBEsol": {"on_each_member's_sign": {"agree": 5, "disagree": 0}, "on_each_pair's_order": {"agree": 5, "disagree": 0, "too_close_to_tell": 5}, "mean_difference": -0.36, "mean_absolute_difference_as_percent_of_the_mean_size": 22.2, "mean_absolute_difference_in_changes_between_members_as_percent_of_their_mean_size": 45.5}}}, {"quantity": "the excess energy over the bulk and any surplus element, for the nominal surface, as a mean of both faces, in J/m²", "methods_and_checks": ["Plane-wave DFT in VASP, for perfect, free-standing cuts through the crystal, relaxed in PBEsol in their shortest repeat, and scaled to each other method's lattice. PBEsol+SOC has spin–orbit coupling. Sizes are nominal. The ballistic conductance counts the open channels at 300 K, and isn't a resistivity. It hasn't been checked against measurements."], "members": [{"member": "0.39 nm, of Pt2", "PBEsol": 2.25, "r²SCAN": 2.07, "RPBE": 1.62}, {"member": "0.78 nm, of Pt4", "PBEsol": 2.21, "r²SCAN": 2.02, "RPBE": 1.58}, {"member": "1.18 nm, of Pt6", "PBEsol": 2.24, "r²SCAN": 2.05, "RPBE": 1.6}, {"member": "1.76 nm, of Pt9", "PBEsol": 2.26, "r²SCAN": 2.06, "RPBE": 1.62}, {"member": "2.94 nm, of Pt15", "PBEsol": 2.24, "r²SCAN": 2.05, "RPBE": 1.61}], "agreement": {"margin": 0.03, "all methods": {"on_each_member's_sign": {"agree": 5, "disagree": 0}, "on_each_pair's_order": {"agree": 2, "disagree": 0, "too_close_to_tell": 8}}, "r²SCAN against PBEsol": {"on_each_member's_sign": {"agree": 5, "disagree": 0}, "on_each_pair's_order": {"agree": 2, "disagree": 0, "too_close_to_tell": 8}, "mean_difference": -0.19, "mean_absolute_difference_as_percent_of_the_mean_size": 8.5, "mean_absolute_difference_in_changes_between_members_as_percent_of_their_mean_size": null}, "RPBE against PBEsol": {"on_each_member's_sign": {"agree": 5, "disagree": 0}, "on_each_pair's_order": {"agree": 2, "disagree": 0, "too_close_to_tell": 8}, "mean_difference": -0.634, "mean_absolute_difference_as_percent_of_the_mean_size": 28.3, "mean_absolute_difference_in_changes_between_members_as_percent_of_their_mean_size": null}}}]}